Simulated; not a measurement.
{"series": "Reactions of Ir(Me-amd)(CO)2 in the gas: abstraction at C–H", "what_changes": "the other molecule", "about": "These values are gathered from the members' own records, and the series may have further members that aren't given here. A pair of members is compared in the methods that have both. The methods disagree on it if two put it in opposite orders, each by more than any stated margin, and it's otherwise too close to tell if one is within that margin. Signs are counted likewise. A percentage is null where the mean size is within the margin. Agreement between methods doesn't show that they're right.", "quantities": [{"quantity": "the reaction's enthalpy at 298 K, in kJ/mol", "methods_and_checks": ["Single points in def2-TZVPD in PySCF, on ωB97X-D3(BJ) structures (or in a few cases ωB97X-V's) that the learned potential OrbMol-v2 proposed, with harmonic thermal terms. Each is one reaction of free molecules in the gas, which was listed by rule, and the pair may react faster in another way. Against measurements on small molecules, ωB97M-V missed three of our five marks. Its reaction enthalpies are off by 7 kJ/mol on average (8%) in 27 cases with no transition metal, which passed, and by 20 (24%) in 14 with one, which missed. Its 16 rates of abstraction are off threefold on average, which passed. Its 12 other rates are off twentyfold, and their changes between like cases by 106%, which missed. The worst are its only two of transition metals: Ti(NMe2)4 with NH3 is ten million times too slow, for no known reason, and Fe(CO)4 with H2, which changes spin, 20,000 times too fast. Its 20 activation energies are off by 7 kJ/mol (42%), which missed. In that order CCSD(T), which lacks that Ti case, is off by 6%, 16%, elevenfold, eightfold and 21%. Four more cases have no calculated rate. Nearly all the rates are of silanes and germanes, and none is of Mo, W, Ru, Rh or Ir, nor of an exchange between centres, a silylation, an addition to an oxo or a transfer of O."], "members": [{"member": "Ir(Me-amd)(CO)2 + CH3 → Ir(CH3NC(CH2)NCH3)(CO)2 + CH4 (Me-amd is N,N'-dimethylacetamidinate, C4H9N2)", "ωB97M-V": -35.9, "PW6B95-D3(BJ)": -45.4, "PBE0-D3(BJ)": -41.1, "r²SCAN-D4": -45.2}, {"member": "Ir(Me-amd)(CO)2 + CH3 → Ir(CH3NC(CH3)NCH2)(CO)2 + CH4 (Me-amd is N,N'-dimethylacetamidinate, C4H9N2)", "ωB97M-V": -77.9, "PW6B95-D3(BJ)": -88.6, "PBE0-D3(BJ)": -81.6, "r²SCAN-D4": -80.6}, {"member": "Ir(Me-amd)(CO)2 + Cl → Ir(CH3NC(CH2)NCH3)(CO)2 + HCl (Me-amd is N,N'-dimethylacetamidinate, C4H9N2)", "note": "Its own record has doubts.", "ωB97M-V": -28.4, "PW6B95-D3(BJ)": -34.9, "PBE0-D3(BJ)": -37.7, "r²SCAN-D4": -53.3}, {"member": "Ir(Me-amd)(CO)2 + Cl → Ir(CH3NC(CH3)NCH2)(CO)2 + HCl (Me-amd is N,N'-dimethylacetamidinate, C4H9N2)", "note": "Its own record has doubts.", "ωB97M-V": -70.3, "PW6B95-D3(BJ)": -78.1, "PBE0-D3(BJ)": -78.1, "r²SCAN-D4": -88.8}, {"member": "Ir(Me-amd)(CO)2 + H → Ir(CH3NC(CH2)NCH3)(CO)2 + H2 (Me-amd is N,N'-dimethylacetamidinate, C4H9N2)", "note": "Its own record has doubts.", "ωB97M-V": -28.3, "PW6B95-D3(BJ)": -37.2, "PBE0-D3(BJ)": -30.0, "r²SCAN-D4": -54.0}, {"member": "Ir(Me-amd)(CO)2 + H → Ir(CH3NC(CH3)NCH2)(CO)2 + H2 (Me-amd is N,N'-dimethylacetamidinate, C4H9N2)", "ωB97M-V": -70.3, "PW6B95-D3(BJ)": -80.4, "PBE0-D3(BJ)": -70.5, "r²SCAN-D4": -89.4}, {"member": "Ir(Me-amd)(CO)2 + NH2 → Ir(CH3NC(CH2)NCH3)(CO)2 + NH3 (Me-amd is N,N'-dimethylacetamidinate, C4H9N2)", "ωB97M-V": -44.2, "PW6B95-D3(BJ)": -50.5, "PBE0-D3(BJ)": -49.6, "r²SCAN-D4": -55.4}, {"member": "Ir(Me-amd)(CO)2 + NH2 → Ir(CH3NC(CH3)NCH2)(CO)2 + NH3 (Me-amd is N,N'-dimethylacetamidinate, C4H9N2)", "note": "Its own record has doubts.", "ωB97M-V": -86.2, "PW6B95-D3(BJ)": -93.6, "PBE0-D3(BJ)": -90.1, "r²SCAN-D4": -90.8}, {"member": "Ir(Me-amd)(CO)2 + O → Ir(CH3NC(CH2)NCH3)(CO)2 + OH (Me-amd is N,N'-dimethylacetamidinate, C4H9N2) (O as a triplet)", "note": "Its own record has doubts.", "ωB97M-V": -26.9, "PW6B95-D3(BJ)": -32.2, "PBE0-D3(BJ)": -37.6, "r²SCAN-D4": -60.1}, {"member": "Ir(Me-amd)(CO)2 + O → Ir(CH3NC(CH3)NCH2)(CO)2 + OH (Me-amd is N,N'-dimethylacetamidinate, C4H9N2) (O as a triplet)", "note": "Its own record has doubts.", "ωB97M-V": -68.9, "PW6B95-D3(BJ)": -75.4, "PBE0-D3(BJ)": -78.0, "r²SCAN-D4": -95.6}, {"member": "Ir(Me-amd)(CO)2 + OH → Ir(CH3NC(CH2)NCH3)(CO)2 + H2O (Me-amd is N,N'-dimethylacetamidinate, C4H9N2)", "note": "Its own record has doubts.", "ωB97M-V": -86.8, "PW6B95-D3(BJ)": -92.6, "PBE0-D3(BJ)": -92.9, "r²SCAN-D4": -103.6}, {"member": "Ir(Me-amd)(CO)2 + OH → Ir(CH3NC(CH3)NCH2)(CO)2 + H2O (Me-amd is N,N'-dimethylacetamidinate, C4H9N2)", "note": "Its own record has doubts.", "ωB97M-V": -128.7, "PW6B95-D3(BJ)": -135.8, "PBE0-D3(BJ)": -133.3, "r²SCAN-D4": -139.0}], "agreement": {"margin": 4.0, "all methods": {"on_each_member's_sign": {"agree": 12, "disagree": 0}, "on_each_pair's_order": {"agree": 46, "disagree": 10, "too_close_to_tell": 10}}, "PW6B95-D3(BJ) against ωB97M-V": {"on_each_member's_sign": {"agree": 12, "disagree": 0}, "on_each_pair's_order": {"agree": 58, "disagree": 0, "too_close_to_tell": 8}, "mean_difference": -7.66, "mean_absolute_difference_as_percent_of_the_mean_size": 12.2, "mean_absolute_difference_in_changes_between_members_as_percent_of_their_mean_size": 5.8}, "PBE0-D3(BJ) against ωB97M-V": {"on_each_member's_sign": {"agree": 12, "disagree": 0}, "on_each_pair's_order": {"agree": 55, "disagree": 0, "too_close_to_tell": 11}, "mean_difference": -5.64, "mean_absolute_difference_as_percent_of_the_mean_size": 9.0, "mean_absolute_difference_in_changes_between_members_as_percent_of_their_mean_size": 10.5}, "r²SCAN-D4 against ωB97M-V": {"on_each_member's_sign": {"agree": 12, "disagree": 0}, "on_each_pair's_order": {"agree": 47, "disagree": 8, "too_close_to_tell": 11}, "mean_difference": -16.9, "mean_absolute_difference_as_percent_of_the_mean_size": 27.0, "mean_absolute_difference_in_changes_between_members_as_percent_of_their_mean_size": 31.9}}}, {"quantity": "the enthalpy of the fastest path's highest saddle over the free reactants at 298 K, in kJ/mol", "methods_and_checks": ["Single points in def2-TZVPD in PySCF, on ωB97X-D3(BJ) structures (or in a few cases ωB97X-V's) that the learned potential OrbMol-v2 proposed, with harmonic thermal terms. Each is one reaction of free molecules in the gas, which was listed by rule, and the pair may react faster in another way. Against measurements on small molecules, ωB97M-V missed three of our five marks. Its reaction enthalpies are off by 7 kJ/mol on average (8%) in 27 cases with no transition metal, which passed, and by 20 (24%) in 14 with one, which missed. Its 16 rates of abstraction are off threefold on average, which passed. Its 12 other rates are off twentyfold, and their changes between like cases by 106%, which missed. The worst are its only two of transition metals: Ti(NMe2)4 with NH3 is ten million times too slow, for no known reason, and Fe(CO)4 with H2, which changes spin, 20,000 times too fast. Its 20 activation energies are off by 7 kJ/mol (42%), which missed. In that order CCSD(T), which lacks that Ti case, is off by 6%, 16%, elevenfold, eightfold and 21%. Four more cases have no calculated rate. Nearly all the rates are of silanes and germanes, and none is of Mo, W, Ru, Rh or Ir, nor of an exchange between centres, a silylation, an addition to an oxo or a transfer of O."], "members": [{"member": "Ir(Me-amd)(CO)2 + CH3 → Ir(CH3NC(CH2)NCH3)(CO)2 + CH4 (Me-amd is N,N'-dimethylacetamidinate, C4H9N2)", "ωB97M-V": 39.8, "PW6B95-D3(BJ)": 29.5, "PBE0-D3(BJ)": 23.8, "r²SCAN-D4": 21.8}, {"member": "Ir(Me-amd)(CO)2 + CH3 → Ir(CH3NC(CH3)NCH2)(CO)2 + CH4 (Me-amd is N,N'-dimethylacetamidinate, C4H9N2)", "ωB97M-V": 32.6, "PW6B95-D3(BJ)": 19.7, "PBE0-D3(BJ)": 14.6, "r²SCAN-D4": 13.3}, {"member": "Ir(Me-amd)(CO)2 + Cl → Ir(CH3NC(CH2)NCH3)(CO)2 + HCl (Me-amd is N,N'-dimethylacetamidinate, C4H9N2)", "note": "Its own record has doubts.", "ωB97M-V": -21.4, "PW6B95-D3(BJ)": -35.2, "PBE0-D3(BJ)": -46.2, "r²SCAN-D4": -67.5}, {"member": "Ir(Me-amd)(CO)2 + Cl → Ir(CH3NC(CH3)NCH2)(CO)2 + HCl (Me-amd is N,N'-dimethylacetamidinate, C4H9N2)", "note": "Its own record has doubts.", "ωB97M-V": -46.7, "PW6B95-D3(BJ)": -66.5, "PBE0-D3(BJ)": -69.2, "r²SCAN-D4": -93.1}, {"member": "Ir(Me-amd)(CO)2 + H → Ir(CH3NC(CH2)NCH3)(CO)2 + H2 (Me-amd is N,N'-dimethylacetamidinate, C4H9N2)", "note": "Its own record has doubts.", "ωB97M-V": 32.7, "PW6B95-D3(BJ)": 22.1, "PBE0-D3(BJ)": 18.1, "r²SCAN-D4": -0.3}, {"member": "Ir(Me-amd)(CO)2 + H → Ir(CH3NC(CH3)NCH2)(CO)2 + H2 (Me-amd is N,N'-dimethylacetamidinate, C4H9N2)", "ωB97M-V": 13.4, "PW6B95-D3(BJ)": 1.6, "PBE0-D3(BJ)": -2.0, "r²SCAN-D4": -18.8}, {"member": "Ir(Me-amd)(CO)2 + NH2 → Ir(CH3NC(CH2)NCH3)(CO)2 + NH3 (Me-amd is N,N'-dimethylacetamidinate, C4H9N2)", "ωB97M-V": 28.5, "PW6B95-D3(BJ)": 19.5, "PBE0-D3(BJ)": 11.5, "r²SCAN-D4": 2.7}, {"member": "Ir(Me-amd)(CO)2 + NH2 → Ir(CH3NC(CH3)NCH2)(CO)2 + NH3 (Me-amd is N,N'-dimethylacetamidinate, C4H9N2)", "note": "Its own record has doubts.", "ωB97M-V": -15.4, "PW6B95-D3(BJ)": -23.4, "PBE0-D3(BJ)": -30.1, "r²SCAN-D4": -43.7}, {"member": "Ir(Me-amd)(CO)2 + O → Ir(CH3NC(CH2)NCH3)(CO)2 + OH (Me-amd is N,N'-dimethylacetamidinate, C4H9N2) (O as a triplet)", "note": "Its own record has doubts.", "ωB97M-V": -24.4, "PW6B95-D3(BJ)": -26.7, "PBE0-D3(BJ)": -29.6, "r²SCAN-D4": -74.0}, {"member": "Ir(Me-amd)(CO)2 + O → Ir(CH3NC(CH3)NCH2)(CO)2 + OH (Me-amd is N,N'-dimethylacetamidinate, C4H9N2) (O as a triplet)", "note": "Its own record has doubts.", "ωB97M-V": -53.7, "PW6B95-D3(BJ)": -57.9, "PBE0-D3(BJ)": -65.9, "r²SCAN-D4": -111.1}, {"member": "Ir(Me-amd)(CO)2 + OH → Ir(CH3NC(CH2)NCH3)(CO)2 + H2O (Me-amd is N,N'-dimethylacetamidinate, C4H9N2)", "note": "Its own record has doubts.", "ωB97M-V": -29.5, "PW6B95-D3(BJ)": -20.3, "PBE0-D3(BJ)": -25.8, "r²SCAN-D4": -48.7}, {"member": "Ir(Me-amd)(CO)2 + OH → Ir(CH3NC(CH3)NCH2)(CO)2 + H2O (Me-amd is N,N'-dimethylacetamidinate, C4H9N2)", "note": "Its own record has doubts.", "ωB97M-V": -17.6, "PW6B95-D3(BJ)": -29.6, "PBE0-D3(BJ)": -31.3, "r²SCAN-D4": -48.4}], "agreement": {"margin": 4.0, "all methods": {"on_each_member's_sign": {"agree": 9, "disagree": 1, "too_close_to_tell": 2}, "on_each_pair's_order": {"agree": 53, "disagree": 6, "too_close_to_tell": 7}}, "PW6B95-D3(BJ) against ωB97M-V": {"on_each_member's_sign": {"agree": 11, "disagree": 0, "too_close_to_tell": 1}, "on_each_pair's_order": {"agree": 53, "disagree": 4, "too_close_to_tell": 9}, "mean_difference": -8.79, "mean_absolute_difference_as_percent_of_the_mean_size": 34.8, "mean_absolute_difference_in_changes_between_members_as_percent_of_their_mean_size": 20.1}, "PBE0-D3(BJ) against ωB97M-V": {"on_each_member's_sign": {"agree": 11, "disagree": 0, "too_close_to_tell": 1}, "on_each_pair's_order": {"agree": 54, "disagree": 3, "too_close_to_tell": 9}, "mean_difference": -14.2, "mean_absolute_difference_as_percent_of_the_mean_size": 50.0, "mean_absolute_difference_in_changes_between_members_as_percent_of_their_mean_size": 20.8}, "r²SCAN-D4 against ωB97M-V": {"on_each_member's_sign": {"agree": 9, "disagree": 1, "too_close_to_tell": 2}, "on_each_pair's_order": {"agree": 58, "disagree": 2, "too_close_to_tell": 6}, "mean_difference": -33.8, "mean_absolute_difference_as_percent_of_the_mean_size": 114.2, "mean_absolute_difference_in_changes_between_members_as_percent_of_their_mean_size": 39.8}}}]}